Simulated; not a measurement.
{"formula": "Y2Mg3Ag9", "space_group": "C222", "property": "Bader charges", "method": {"name": "r²SCAN, with Bader's analysis of the density", "program": "our DFT code", "known_error": "In our tests on over 100 crystals, our DFT code's and VASP's mean charges of an element differed by 0.01 e in the median, and by about 0.3 e at most, in perchlorates, where our DFT code's match a calculation with all the electrons."}, "notes": ["Sites are numbered by element in the order of the structure's list, and are given only where an element's atoms differ by 0.05 e or more.", "A Bader charge is not an oxidation state: in a salt it's usually smaller, and in an alloy it also counts how the atoms share the space.", "Our own script averages the atoms' charges, and gives any maximum of the density on a bond between two like atoms of a non-metal or metalloid to those atoms.", "Electrons between the atoms, as in an electride, count as an atom's unless the density has a maximum there."], "values": {"mean_charges_e": {"Y": 1.74, "Mg": 1.51, "Ag": -0.89}, "charges_of_unlike_sites_e": {"Mg1": 1.5, "Mg2": 1.5, "Mg3": 1.55, "Ag1": -0.46, "Ag2": -1.16, "Ag3": -0.72, "Ag4": -0.95}, "mean_basin_volumes_Å3": {"Y": 16.9, "Mg": 6.5, "Ag": 24.5}}, "structure": {"cell": {"a": 5.45, "b": 10.015, "c": 10.014}, "sites": [["Y", "4k", 0.25, 0.25, 0.7484], ["Mg", "2a", 0, 0, 0], ["Mg", "2b", 0, 0.5, 0], ["Mg", "2c", 0.5, 0, 0.5], ["Ag", "2d", 0, 0, 0.5], ["Ag", "4k", 0.25, 0.25, 0.0532], ["Ag", "4k", 0.25, 0.25, 0.4441], ["Ag", "8l", 0.2497, 0.4456, 0.2489]], "relaxed_in": "r²SCAN", "starting_structure": "a guess, made by putting other elements into another crystal's structure, and relaxing or resizing it with learned potentials"}, "ground_state": {"method": "r²SCAN", "program": "our DFT code", "energy_above_hull_meV_per_atom": 21, "magnetic_order": "none"}, "run_times": {"this_property": ["Our DFT code, r²SCAN single point with Bader charges (14 atoms, 320 k-points): 36 s on 16 vCPUs (Intel Xeon)."]}}